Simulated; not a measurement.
{"material": "Cmcm Zr₃AlN(010) on R-3m GaGeTe(0001)", "family": "metals on semiconductors and insulators", "design": {"substrate": "GaGeTe", "film": "Zr3AlN", "fit": 1}, "method": "One abrupt interface between two stoichiometric slabs in vacuum, at 0 K, with the film strained to the substrate. Indices are on the axes of each space group's standard setting. Each crystal was relaxed beforehand in r²SCAN+rVV10 in VASP. The learned potential PET-MAD ranked its faces and endings, and with D3 chose the arrangement, and but for magnetic metals and some other magnets set the film's thinning and inner displacements and each slab's far face, which DFT holds as they are. r²SCAN+rVV10 in our DFT code (PAW, 480 eV, dipole correction) relaxed up to 6 Å on each side of the interface, and the same atoms of each slab alone, for up to three pairs of endings. The values are those of the pair with the highest work of separation less the cost of its two cuts, which is the potential's less what the bare slabs gain in DFT. Band edges are those of the unstrained bulk crystals in HSE06, plus any spin–orbit shift from r²SCAN in VASP, lined up by the atoms' potentials in each slab's middle, and followed to the interface along any field there.", "check_against_measurements": {"summary": "The barriers were compared with published measurements on 249 pairs, whatever face was measured and with a pair's two barriers related by its measured gap, and were 0.45 eV off for electrons and 0.53 for holes (root mean square), with the largest misses on wide gaps. Their differences between two substrates under one metal beat predicting none, though for electrons only narrowly without the gaps of over 5 eV, but those between two metals on one substrate didn't: they were 0.44 eV off against 0.38, though 70% of those measured at 0.2 eV or more had the right sign. The works were compared with those of 62 pairs, mostly from liquid drops on ceramics or glass and then raised by 28% (the median by which the solid metals' calculated surface energies exceed their liquids' measured surface tensions), and were 0.76 J/m² too high on average, most of all on nitrides, SiC and diamond, and their differences were worse than predicting none (1.04 against 0.54 J/m²). The dipole is unchecked. Where two metals' barriers were calculated to differ by 0.65 eV or more, the measured difference was typically a third of that, so a ranking of metals is the calculation's, and may not hold in real contacts. The 25 electron barriers that were calculated at 0.6 eV or less, with 1.5 eV or more for holes, were 0.5 eV too low on average. About a fifth of the library was added after this comparison: most of its magnets, ordered alloys and semimetals, every crystal of over 24 atoms, and those with Pr, Nd or a noble gas. Eleven electron barriers with those metals, seven of them Cr's, were then 0.77 eV off, or 0.43 without Cr on BN, which was 2.2 eV too low. Three more were stopped unfinished.", "properties": {"electron barrier": {"bar": "missed, with an error in a change of substrate of 0.63 eV, against a bar of 0.40 and 1.31 for predicting no change", "least_change_taken_as_resolved": "0.65 eV"}, "hole barrier": {"bar": "missed, with an error in a change of substrate of 0.80 eV, against a bar of 0.40 and 1.71 for predicting no change", "least_change_taken_as_resolved": "0.8 eV"}}, "failed": {"a barrier's change between two metals on one substrate": "an error of 0.44 eV, against a bar of 0.40 and 0.38 for predicting no change", "work of separation": "an error in a change of 1.04 J/m², against a bar of 0.45 and 0.54 for predicting no change"}}, "known_limit": "Against measurements of liquid metals on crystals with a gap, this method's works of separation did worse than predicting no change. They are those of ideal, clean faces, and can be many times the measured ones, above all on diamond, SiC and nitrides. Our DFT code often warns that a k-mesh, which is shifted off Γ, lacks the crystal's symmetry. For 107 bulk crystals with that warning, the HSE06 gaps were within 0.1 eV of VASP's. Its effect on the slabs is untested.", "warnings": ["Spin–orbit coupling may close or invert GaGeTe's gap, which these edges don't allow for, so they may be out by a few tenths of an eV.", "Nothing tests how far the two crystals would react in time, or whether this interface could be grown. Other faces, endings or oxygen contents can give very different values."], "caution": "Some of these results are doubtful; see the notes after them.", "substrate": {"formula": "GaGeTe", "space_group": "R-3m", "lattice_lengths_A": [4.054, 4.054, 35.182], "face": "(0001)", "cells_in_the_ending": 1, "outer_planes_before_relaxing": "Te, Ga at 1.3 Å", "on_the_relaxed_bare_face": "each element's outermost atom lies at a depth of 0.0 Å for Te, 1.3 Å for Ga and 3.7 Å for Ge", "hse06_gap_eV": 0.8, "r2scan_rvv10_gap_without_spin_orbit_coupling_eV": 0.51, "spin_orbit_coupling_included": true, "bare_ionisation_energy_eV": 4.62, "bare_electron_affinity_eV": 3.82}, "film": {"formula": "Zr3AlN", "space_group": "Cmcm", "lattice_lengths_A": [3.361, 11.527, 8.983], "face": "(010)", "cells_in_the_ending": 1, "outer_planes_before_relaxing": "Zr₂, Zr at 0.9 Å, N₂ at 1.5 Å, Zr at 2.0 Å", "on_the_relaxed_bare_face": "each element's outermost atom lies at a depth of 0.0 Å for Zr, 1.2 Å for N and 4.1 Å for Al", "note": "The lattice lengths are the unstrained crystal's, and the bare levels the strained film's.", "bare_work_function_eV": 3.88}, "fit": "4 cells of Zr₃AlN(010) on 9 of GaGeTe(0001), with [100] along [10-10], in 128.1 Å² and 188 atoms; the film is strained by +4.5% and +1.5% in the plane and −2.0% along its normal", "values": {"electron_barrier_eV": 0.79, "hole_barrier_eV": 0.02, "work_of_separation_J_per_m2": 1.79, "shortest_distance_across_A": 2.87, "interface_dipole_eV": -0.73}, "standard_errors": {"electron_barrier_eV": 0.2, "hole_barrier_eV": 0.2, "interface_dipole_eV": 0.2}, "definitions": {"electron_barrier_eV": "The substrate's conduction edge less the Fermi level.", "hole_barrier_eV": "The Fermi level less the substrate's valence edge.", "work_of_separation_J_per_m2": "The energy to part the interface into two relaxed slabs, with the film still strained.", "shortest_distance_across_A": "The shortest distance between an atom of the substrate and one of the film.", "interface_dipole_eV": "How far joining raises the film's levels against the substrate's, from where a common vacuum level puts them.", "standard_errors": "Rough allowances for tied endings, a field in a slab, charge in r²SCAN's bands or a semimetal's gap on the k-mesh. They aren't statistical, and leave out the method's own error."}, "search": ["the learned potential PET-MAD, with D3's dispersion, relaxed 30 placings of 3 pairs of endings, and has a work of separation of 1.86 J/m² for this one", "GaGeTe ends, before relaxing and in one cell of its face, in Te, Ga at 1.3 Å", "Zr₃AlN ends, before relaxing and in one cell of its face, in Zr₂, Zr at 0.9 Å, N₂ at 1.5 Å, Zr at 2.0 Å"], "other_endings": ["in the same DFT with Zr₃AlN ending in Al, Zr₂ at 1.5 Å, Zr at 2.4 Å, N₂ at 2.9 Å (the cut goes through a plane of Al₂, and leaves it partly filled, with Al), which ranks 0.50 J/m² behind: electron barrier 0.92 eV, hole barrier −0.11 eV, dipole +0.01 eV and work of separation 1.26 J/m², with a bare work function of 4.74 eV for Zr₃AlN and Al–Te nearest across (its joined cell's furthest atom, of Te, moved 1.88 Å; less sure, for charge in r²SCAN's own bands, a negative barrier, a rearranged joined cell and the start of a reaction or of mixing)", "in the same DFT with Zr₃AlN ending in Al₂, Zr₂ at 1.5 Å, Zr at 2.4 Å, N₂ at 2.9 Å, which ranks 1.24 J/m² behind: electron barrier 0.26 eV, hole barrier 0.54 eV, dipole +0.18 eV and work of separation 0.56 J/m², with a bare work function of 4.26 eV for Zr₃AlN and Al–Te nearest across (its joined cell's furthest atom, of Te, moved 0.42 Å; less sure, for charge in r²SCAN's own bands)"], "bonding": "shortest distance across 2.87 Å (Zr–Te, the film's atom first); contacts within 1.17 times their covalent radii and 0.7 Å of both atoms' shortest: Zr–Te 21.1 per nm² at 2.87–3.42 Å", "structure": {"cell_A": [[0.0, 7.022, 0.0], [-18.242, -3.511, 0.0], [0.0, 0.0, 46.08]], "symbols": "Te Ga Ge Ge Ga Te Te Ga Ge Ge Ga Te Te Ga Ge Ge Ga Te Te Ga Ge Ge Ga Te Te Ga Ge Ge Ga Te Te Ga Ge Ge Ga Te Te Ga Ge Ge Ga Te Te Ga Ge Ge Ga Te Te Ga Ge Ge Ga Te Te Ga Ge Ge Ga Te Te Ga Ge Ge Ga Te Te Ga Ge Ge Ga Te Te Ga Ge Ge Ga Te Te Ga Ge Ge Ga Te Te Ga Ge Ge Ga Te Te Ga Ge Ge Ga Te Te Ga Ge Ge Ga Te Te Ga Ge Ge Ga Te Al Al Zr Zr Zr N N Zr Zr Zr Al Al Zr Zr Zr N N Zr Zr Zr Al Al Zr Zr Zr N N Zr Zr Zr Al Al Zr Zr Zr N N Zr Zr Zr Al Al Zr Zr Zr N N Zr Zr Zr Al Al Zr Zr Zr N N Zr Zr Zr Al Al Zr Zr Zr N N Zr Zr Zr Al Al Zr Zr Zr N N Zr Zr Zr", "substrate_atoms": 108, "positions_from_the_learned_potential_A": [[-16.21, 0.0, 6.99], [-14.18, 1.17, 8.25], [-14.19, 1.17, 10.67], [-16.22, 2.34, 11.48], [-16.22, 2.34, 13.91], [-14.19, 3.51, 15.17], [-16.22, 2.34, 18.73], [-0.0, 7.02, 19.99], [-14.19, 3.51, 22.42], [-14.17, 1.15, 23.25], [-14.76, 1.65, 25.59], [-17.27, 3.01, 27.74], [-12.15, 0.0, 6.99], [-10.13, 1.17, 8.25], [-10.13, 1.17, 10.67], [-12.16, 2.34, 11.48], [-12.16, 2.34, 13.91], [-10.13, 3.51, 15.17], [-12.16, 2.34, 18.73], [-14.19, 3.51, 19.99], [-10.13, 3.51, 22.42], [-10.18, 1.17, 23.2], [-10.18, 1.79, 25.59], [-12.08, 2.97, 27.49], [-14.18, 3.51, 6.99], [-12.16, -2.34, 8.25], [-12.16, 4.68, 10.67], [-14.19, -1.17, 11.48], [-14.19, -1.17, 13.91], [-12.16, -0.0, 15.17], [-14.19, -1.17, 18.73], [-16.22, 0.0, 19.99], [-12.16, -0.0, 22.42], [-12.15, 4.68, 23.22], [-12.52, -2.0, 25.67], [-14.23, -0.4, 27.5], [-8.1, 0.0, 6.99], [-6.07, 1.17, 8.25], [-6.08, 1.17, 10.67], [-8.11, 2.34, 11.48], [-8.11, 2.34, 13.91], [-6.08, 3.51, 15.17], [-8.11, 2.34, 18.73], [-10.13, 3.51, 19.99], [-6.08, 3.51, 22.42], [-6.04, 1.17, 23.2], [-6.41, 1.75, 25.53], [-8.28, 3.07, 28.09], [-10.13, 3.51, 6.99], [-8.1, 4.68, 8.25], [-8.11, 4.68, 10.67], [-10.13, -1.17, 11.48], [-10.13, -1.17, 13.91], [-8.11, -0.0, 15.17], [-10.13, -1.17, 18.73], [-12.16, 0.0, 19.99], [-8.11, -0.0, 22.42], [-8.12, 4.65, 23.28], [-8.29, 3.37, 25.39], [-10.28, -0.69, 26.75], [-4.05, 0.0, 6.99], [-2.02, 1.17, 8.25], [-2.03, 1.17, 10.67], [-4.05, 2.34, 11.48], [-4.05, 2.34, 13.91], [-2.03, 3.51, 15.17], [-4.05, 2.34, 18.73], [-6.08, 3.51, 19.99], [-2.03, 3.51, 22.42], [-2.05, 1.18, 23.3], [-2.36, 1.57, 25.78], [-4.44, 2.85, 27.3], [-6.07, 3.51, 6.99], [-4.05, 4.68, 8.25], [-4.05, 4.68, 10.67], [-6.08, -1.17, 11.48], [-6.08, 5.85, 13.91], [-4.05, -0.0, 15.17], [-6.08, -1.17, 18.73], [-8.11, 0.0, 19.99], [-4.05, -0.0, 22.42], [-4.07, 4.71, 23.3], [-4.46, 5.12, 25.76], [-6.68, -0.69, 26.76], [-18.23, -3.51, 6.99], [-16.21, -2.34, 8.25], [-16.21, -2.34, 10.67], [-18.24, -1.17, 11.48], [-0.0, 2.34, 13.91], [-16.22, -0.0, 15.17], [-18.24, -1.17, 18.73], [-2.03, 3.51, 19.99], [-16.22, -0.0, 22.42], [-16.21, -2.33, 23.36], [-15.06, -2.84, 25.59], [-0.33, 2.94, 26.93], [-2.02, 3.51, 6.99], [-18.24, 1.17, 8.25], [-18.24, 1.17, 10.67], [-2.03, 5.85, 11.48], [-2.03, 5.85, 13.91], [-0.0, 7.02, 15.17], [-2.03, 5.85, 18.73], [-4.05, 0.0, 19.99], [-0.0, 7.02, 22.42], [-0.01, 4.7, 23.2], [-17.2, 1.25, 25.39], [-2.69, 6.38, 27.43], [-12.85, -2.25, 39.09], [-17.41, -0.49, 38.98], [-10.96, -0.49, 37.76], [-14.74, -0.49, 37.76], [-17.41, -2.25, 36.77], [-1.46, 1.26, 36.33], [-15.12, -2.25, 36.33], [-12.85, -2.25, 35.8], [-1.08, 3.02, 34.89], [-15.5, -0.49, 34.89], [-12.84, -0.49, 33.49], [-17.41, -2.25, 33.6], [-10.96, 4.77, 32.12], [-14.74, -2.24, 32.16], [-17.41, -0.5, 31.37], [-1.38, 3.02, 30.63], [-15.24, -0.5, 30.76], [-12.89, 3.0, 30.32], [-0.91, 1.27, 29.3], [-15.63, -2.22, 29.35], [-3.73, 4.77, 39.09], [-8.29, -0.49, 38.98], [-1.84, 6.53, 37.76], [-5.62, -0.49, 37.76], [-8.29, 4.77, 36.77], [-10.58, 4.78, 36.33], [-6.0, 4.77, 36.33], [-3.73, 4.77, 35.8], [-10.2, -0.49, 34.89], [-6.38, -0.49, 34.89], [-3.73, -0.49, 33.48], [-8.29, 4.77, 33.54], [-1.84, 4.77, 32.1], [-5.62, 4.77, 32.12], [-8.29, -0.49, 31.27], [-10.57, -0.49, 30.64], [-6.01, -0.48, 30.64], [-3.72, 3.0, 30.27], [-10.27, 4.79, 29.28], [-6.33, 4.82, 29.3], [-12.85, 1.26, 39.09], [-17.41, 3.02, 38.98], [-10.96, 3.02, 37.76], [-14.74, 3.02, 37.76], [-17.41, 1.26, 36.77], [-1.46, 4.78, 36.33], [-15.12, 1.26, 36.33], [-12.85, 1.26, 35.8], [-1.08, 6.53, 34.89], [-15.5, 3.02, 34.89], [-12.84, 3.02, 33.5], [-17.42, 1.26, 33.6], [-10.95, 1.26, 32.1], [-14.74, 1.26, 32.18], [-17.41, 3.02, 31.37], [-1.34, 6.51, 30.66], [-15.19, 3.04, 30.69], [-12.93, -0.48, 30.3], [-0.96, 4.72, 29.25], [-15.66, 1.27, 29.42], [-3.73, 1.26, 39.09], [-8.29, 3.02, 38.98], [-1.84, 3.02, 37.76], [-5.62, 3.02, 37.76], [-8.29, 1.26, 36.77], [-10.58, 1.26, 36.33], [-6.0, 1.26, 36.33], [-3.73, 1.26, 35.8], [-10.2, 3.02, 34.89], [-6.38, 3.02, 34.89], [-3.73, 3.01, 33.48], [-8.29, 1.26, 33.54], [-1.83, 1.26, 32.11], [-5.63, 1.27, 32.1], [-8.29, 3.02, 31.26], [-10.57, 3.0, 30.68], [-6.02, 3.01, 30.66], [-3.67, -0.48, 30.27], [-10.23, 1.22, 29.23], [-6.34, 1.21, 29.22]], "relaxed_positions_A": [[-16.21, 0.0, 6.99], [-14.18, 1.17, 8.25], [-14.19, 1.17, 10.67], [-16.22, 2.34, 11.48], [-16.22, 2.34, 13.91], [-14.19, 3.51, 15.17], [-16.22, 2.34, 18.73], [0.0, 7.02, 19.99], [-14.19, 3.51, 22.42], [-14.15, 1.13, 23.2], [-14.7, 1.5, 25.56], [-17.21, 3.08, 27.62], [-12.15, 0.0, 6.99], [-10.13, 1.17, 8.25], [-10.13, 1.17, 10.67], [-12.16, 2.34, 11.48], [-12.16, 2.34, 13.91], [-10.13, 3.51, 15.17], [-12.16, 2.34, 18.73], [-14.19, 3.51, 19.99], [-10.13, 3.51, 22.42], [-10.19, 1.15, 23.17], [-10.21, 1.77, 25.54], [-12.18, 2.97, 27.49], [-14.18, 3.51, 6.99], [-12.16, -2.34, 8.25], [-12.16, 4.68, 10.67], [-14.19, -1.17, 11.48], [-14.19, -1.17, 13.91], [-12.16, 0.0, 15.17], [-14.19, -1.17, 18.73], [-16.22, 0.0, 19.99], [-12.16, 0.0, 22.42], [-12.16, 4.68, 23.23], [-12.5, -2.0, 25.7], [-14.16, -0.37, 27.54], [-8.1, 0.0, 6.99], [-6.07, 1.17, 8.25], [-6.08, 1.17, 10.67], [-8.11, 2.34, 11.48], [-8.11, 2.34, 13.91], [-6.08, 3.51, 15.17], [-8.11, 2.34, 18.73], [-10.13, 3.51, 19.99], [-6.08, 3.51, 22.42], [-6.04, 1.16, 23.18], [-6.4, 1.74, 25.53], [-8.29, 3.11, 28.02], [-10.13, 3.51, 6.99], [-8.1, 4.68, 8.25], [-8.11, 4.68, 10.67], [-10.13, -1.17, 11.48], [-10.13, -1.17, 13.91], [-8.11, 0.0, 15.17], [-10.13, -1.17, 18.73], [-12.16, 0.0, 19.99], [-8.11, 0.0, 22.42], [-8.11, 4.65, 23.27], [-8.29, 3.34, 25.34], [-10.31, -0.66, 26.78], [-4.05, 0.0, 6.99], [-2.02, 1.17, 8.25], [-2.03, 1.17, 10.67], [-4.05, 2.34, 11.48], [-4.05, 2.34, 13.91], [-2.03, 3.51, 15.17], [-4.05, 2.34, 18.73], [-6.08, 3.51, 19.99], [-2.03, 3.51, 22.42], [-2.05, 1.17, 23.26], [-2.44, 1.53, 25.73], [-4.46, 2.87, 27.35], [-6.07, 3.51, 6.99], [-4.05, 4.68, 8.25], [-4.05, 4.68, 10.67], [-6.08, -1.17, 11.48], [-6.08, 5.85, 13.91], [-4.05, 0.0, 15.17], [-6.08, -1.17, 18.73], [-8.11, 0.0, 19.99], [-4.05, 0.0, 22.42], [-4.07, 4.69, 23.27], [-4.41, 5.1, 25.76], [-6.61, -0.68, 26.77], [-18.23, -3.51, 6.99], [-16.21, -2.34, 8.25], [-16.21, -2.34, 10.67], [-18.24, -1.17, 11.48], [0.0, 2.34, 13.91], [-16.22, 0.0, 15.17], [-18.24, -1.17, 18.73], [-2.03, 3.51, 19.99], [-16.22, 0.0, 22.42], [-16.22, -2.33, 23.32], [-15.06, -2.97, 25.47], [-0.52, 2.99, 26.9], [-2.02, 3.51, 6.99], [-18.24, 1.17, 8.25], [-18.24, 1.17, 10.67], [-2.03, 5.85, 11.48], [-2.03, 5.85, 13.91], [0.0, 7.02, 15.17], [-2.03, 5.85, 18.73], [-4.05, 0.0, 19.99], [0.0, 7.02, 22.42], [-0.02, 4.7, 23.22], [-17.18, 1.11, 25.41], [-2.71, 6.42, 27.49], [-12.84, -2.22, 39.07], [-17.4, -0.46, 38.96], [-10.95, -0.46, 37.74], [-14.72, -0.46, 37.74], [-17.4, -2.21, 36.75], [-1.45, 1.3, 36.32], [-15.11, -2.21, 36.32], [-12.84, -2.21, 35.78], [-1.07, 3.05, 34.88], [-15.49, -0.46, 34.88], [-12.83, -0.45, 33.49], [-17.41, -2.21, 33.58], [-10.95, 4.81, 32.13], [-14.73, -2.21, 32.15], [-17.4, -0.46, 31.36], [-1.38, 3.06, 30.62], [-15.21, -0.46, 30.74], [-12.85, 3.05, 30.29], [-0.86, 1.31, 29.3], [-15.66, -2.18, 29.38], [-3.72, 4.81, 39.07], [-8.28, -0.46, 38.96], [-1.83, 6.56, 37.74], [-5.6, -0.46, 37.74], [-8.28, 4.81, 36.75], [-10.57, 4.81, 36.32], [-5.99, 4.81, 36.32], [-3.72, 4.81, 35.78], [-10.19, -0.46, 34.88], [-6.37, -0.46, 34.88], [-3.72, -0.45, 33.48], [-8.28, 4.81, 33.53], [-1.82, 4.81, 32.11], [-5.6, 4.8, 32.11], [-8.28, -0.46, 31.27], [-10.56, -0.44, 30.64], [-6.0, -0.43, 30.64], [-3.71, 3.06, 30.22], [-10.2, 4.84, 29.33], [-6.4, 4.85, 29.34], [-12.84, 1.29, 39.07], [-17.4, 3.05, 38.96], [-10.95, 3.05, 37.74], [-14.72, 3.05, 37.74], [-17.4, 1.3, 36.75], [-1.45, 4.81, 36.32], [-15.11, 1.3, 36.32], [-12.84, 1.3, 35.78], [-1.07, 6.56, 34.88], [-15.49, 3.05, 34.88], [-12.83, 3.05, 33.5], [-17.4, 1.3, 33.58], [-10.94, 1.3, 32.11], [-14.73, 1.3, 32.15], [-17.43, 3.05, 31.37], [-1.33, 6.55, 30.67], [-15.16, 3.07, 30.66], [-12.91, -0.45, 30.28], [-0.9, 4.76, 29.28], [-15.69, 1.32, 29.42], [-3.72, 1.29, 39.07], [-8.28, 3.05, 38.96], [-1.83, 3.05, 37.74], [-5.6, 3.05, 37.74], [-8.28, 1.3, 36.75], [-10.57, 1.3, 36.32], [-5.99, 1.3, 36.32], [-3.72, 1.3, 35.78], [-10.19, 3.05, 34.88], [-6.37, 3.05, 34.88], [-3.71, 3.05, 33.48], [-8.28, 1.3, 33.53], [-1.83, 1.31, 32.09], [-5.62, 1.31, 32.09], [-8.28, 3.05, 31.25], [-10.54, 3.03, 30.7], [-6.01, 3.04, 30.67], [-3.66, -0.46, 30.24], [-10.18, 1.25, 29.26], [-6.41, 1.24, 29.25]], "largest_force_eV_per_A": 0.06}, "notes_on_the_results": {"warnings": ["The Fermi level has reached r²SCAN's own valence band, whose carriers hold it back, so the barriers are less sure. The edges are read just behind the relaxed atoms.", "The joined cell has rearranged, moving an atom of Te in GaGeTe by 1.4 Å, and another search could end elsewhere."]}, "run_times": ["structure search with the learned potential PET-MAD and D3 (188 atoms): 360 s on 16 vCPUs (AMD EPYC).", "r²SCAN+rVV10 potentials and edges of a bulk crystal in our DFT code (6 atoms): 5 s on 16 vCPUs (AMD EPYC).", "HSE06 band edges of a bulk crystal in our DFT code (6 atoms): 15 s on 16 vCPUs (AMD EPYC).", "r²SCAN+rVV10 relaxation of a slab in our DFT code, 7 runs (80 to 188 atoms): 113 to 2,569 s each on 16 vCPUs (AMD EPYC, Intel Xeon).", "r²SCAN+rVV10 single point of a slab in our DFT code, 3 runs (188 atoms): 369 to 675 s each on 60 vCPUs (AMD EPYC, Intel Xeon).", "r²SCAN+rVV10 single point of a slab in our DFT code, 4 runs (80 to 108 atoms): 104 to 406 s each on 16 vCPUs (AMD EPYC, Intel Xeon)."]}